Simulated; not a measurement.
{"formula": "La2Ir5P3", "space_group": "Ibam", "property": "Bader charges", "method": {"name": "r²SCAN, with Bader's analysis of the density", "program": "our DFT code", "known_error": "In our tests on over 100 crystals, our DFT code's and VASP's mean charges of an element differed by 0.01 e in the median, and by about 0.3 e at most, in perchlorates, where our DFT code's match a calculation with all the electrons."}, "notes": ["Sites are numbered by element in the order of the structure's list, and are given only where an element's atoms differ by 0.05 e or more.", "A Bader charge is not an oxidation state: in a salt it's usually smaller, and in an alloy it also counts how the atoms share the space.", "Our own script averages the atoms' charges, and gives any maximum of the density on a bond between two like atoms of a non-metal or metalloid to those atoms.", "Electrons between the atoms, as in an electride, count as an atom's unless the density has a maximum there.", "The values leave out spin–orbit coupling."], "structure": {"cell": {"a": 9.498, "b": 12.696, "c": 5.783}, "sites": [["La", "8j", 0.2337, 0.3705, 0], ["Ir", "4a", 0, 0, 0.25], ["Ir", "8g", 0, 0.2165, 0.25], ["Ir", "8j", 0.114, 0.6204, 0], ["P", "4b", 0.5, 0, 0.25], ["P", "8j", 0.1398, 0.1127, 0]], "relaxed_in": "r²SCAN", "starting_structure": "a guess, made by putting other elements into another crystal's structure, and relaxing or resizing it with learned potentials"}, "values": {"mean_charges_e": {"La": 1.64, "Ir": -0.58, "P": -0.12}, "charges_of_unlike_sites_e": {"Ir1": -0.41, "Ir2": -0.59, "Ir3": -0.66}, "mean_basin_volumes_Å3": {"La": 18.9, "Ir": 18.9, "P": 14.0}}, "ground_state": {"method": "r²SCAN", "program": "our DFT code", "energy_above_hull_meV_per_atom": 20, "magnetic_order": "none"}, "run_times": {"this_property": ["Our DFT code, r²SCAN single point with Bader charges (20 atoms, 288 k-points): 34 s on 16 vCPUs (AMD EPYC)."]}}